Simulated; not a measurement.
{"reaction": "NiCp2 + HI → NiCpI + CpH", "what": "Protolysis in the gas: the I of HI takes the place of Cp on Ni, and that leaves with its H.", "abbreviations": {"CpH": "cyclopentadiene, C5H6", "Cp": "cyclopentadienyl, C5H5"}, "about": "One reaction of two uncharged molecules in the gas. The first is a precursor for atomic layer or chemical vapour deposition, a fragment of one or the product of its earlier exchanges, and the other a co-reactant, etchant, by-product or radical that it may meet. Such reactions run where doses overlap, and are only analogues of those on a surface. The reaction was listed by rule, so the same pair may react faster in another way, and its molecules may never have been made. Each is taken as a monomer, though some, such as BH3 and many of Al's, dimerise. Formulas show which atoms are joined, and no multiple bonds.", "method": {"program": "PySCF 2.15.1, in Gaussian basis sets with density fitting. Elements beyond Kr have scalar-relativistic core potentials, and lighter ones no relativity.", "search": "The learned potential OrbMol-v2 searched each molecule's shapes, conformers and spins. It sought the path from random guesses with the bonds half made, and by drawing the free molecules together, and followed each saddle down on both sides. Isomers of one complex are taken to interconvert freely.", "structures": "The lowest few forms of each molecule and the lowest path's saddles were relaxed in ωB97X-D3(BJ), in def2-TZVP with def2-SVP on C and H. So were that path's intermediates, and the reactants' complex and the deepest one where the potential binds them by over 34 kJ/mol, in one whole spin. That functional also gave the harmonic vibrations (by finite differences), the dipoles, the Mayer bond orders and the Hirshfeld charges, whose free atoms are spherical, spin-restricted Hartree–Fock ones.", "energies": "Single points on those structures in def2-TZVPD, with no counterpoise correction. ωB97M-V is the main method, and each molecule has the spin that is lowest in it. Open shells are unrestricted, and so is a singlet saddle, pair's complex or molecule with a partly filled d shell, where ωB97X-D3(BJ) finds that lower. Those states were tested for stability only in that functional, from which the others start. The d⁰ molecules of Cr, Ru and Os were tested too, unless a doubt says otherwise, but are taken as open shells only where all four functionals prefer that by 8 kJ/mol or more, since exact exchange favours it. Other singlet molecules are restricted and untested. r²SCAN has no exact exchange, and usually puts barriers too low. Spin–orbit coupling is left out, but for the levels of free O, OH and halogen atoms, which are from separate first-order PBE0 runs in our DFT code.", "thermal_terms": "Ideal gases at 1 bar, of rigid rotors with unscaled harmonic vibrations, each in one conformer. The entropy of modes under about 100 cm⁻¹ is damped by Grimme's formula. All the methods share these terms.", "rates": "Transition-state theory from the free reactants over each saddle, with Eckart's tunnelling. That is in series with their meeting, as hard spheres 5 Å across, and with the products' parting, by detailed balance with such a meeting (or for a single product, with its falling apart at kT/h). They're forward rates, in the limit of high pressure, with any complex in a steady state. An error of 10 kJ/mol changes one eightfold at 300 °C. The shared entropies' error can be tenfold too, and isn't in the spread."}, "known_errors": ["Against measurements on small molecules, ωB97M-V missed three of our five marks. Its reaction enthalpies are off by 7 kJ/mol on average (8%) in 27 cases with no transition metal, which passed, and by 20 (24%) in 14 with one, which missed. Its 16 rates of abstraction are off threefold on average, which passed. Its 12 other rates are off twentyfold, and their changes between like cases by 106%, which missed. The worst are its only two of transition metals: Ti(NMe2)4 with NH3 is ten million times too slow, for no known reason, and Fe(CO)4 with H2, which changes spin, 20,000 times too fast. Its 20 activation energies are off by 7 kJ/mol (42%), which missed. In that order CCSD(T), which lacks that Ti case, is off by 6%, 16%, elevenfold, eightfold and 21%. Four more cases have no calculated rate. Nearly all the rates are of silanes and germanes, and none is of Mo, W, Ru, Rh or Ir, nor of an exchange between centres, a silylation, an addition to an oxo or a transfer of O.", "In 47 random cases with a rate, most of them small, a separate search from other random starts gave one over ten times higher in 1 (2%), by 300,000 times, and over ten times lower in 2.", "DFT refines only the potential's lowest saddle for a stage, unless that fails. "], "molecules": {"NiCp2": {"spin": "triplet", "other_spins_over_it_kJ_mol": {"singlet, as one determinant that mixes spins (⟨S²⟩ is 1.01 in ωB97M-V), so the pure spin's gap can be twice this": {"ωB97M-V": 43.0, "PW6B95-D3(BJ)": 38.5, "PBE0-D3(BJ)": 39.2, "r²SCAN-D4": 33.5}}, "reacting_bonds": ["Ni–C 2.19 Å, order 0.37; summed over that group's 5 donor atoms, 1.87"], "charges_e": ["Ni +0.23"], "dipole_D": 0.0, "symmetry_number": 10}, "HI": {"spin": "singlet", "reacting_bonds": ["H–I 1.61 Å, order 0.99"], "dipole_D": 0.51, "symmetry_number": 1}, "NiCpI": {"spin": "triplet", "reacting_bonds": ["Ni–I 2.40 Å, order 1.12"], "charges_e": ["Ni +0.20"], "dipole_D": 4.01, "symmetry_number": 5}, "CpH": {"spin": "singlet", "reacting_bonds": ["H–C 1.11 Å, order 0.92"], "dipole_D": 0.49, "symmetry_number": 2}}, "reaction_enthalpy_at_298_K_kJ_mol": {"ωB97M-V": -10.8, "PW6B95-D3(BJ)": -9.8, "PBE0-D3(BJ)": -17.3, "r²SCAN-D4": -7.2, "range": "10.1 kJ/mol, 90% of their mean size", "signs": "agree"}, "of_which_zero_point_kJ_mol": 12.5, "reaction_entropy_at_298_K_J_mol_K": 36.1, "ωB97M-V_reaction_free_energy_at_1_bar_kJ_mol": {"100 °C": -24.2, "200 °C": -27.3, "300 °C": -30.2, "400 °C": -32.8}, "paths": [{"whole_spin": "triplet", "tries": 184, "path": "The lowest found. A lower one may exist.", "stages": [{"saddle_between": "the reactants' complex and the products' complex, by descents on the potential, whose saddle is like this one", "imaginary_mode_cm-1": "74i", "enthalpy_over_the_free_reactants_at_298_K_kJ_mol": {"ωB97M-V": 70.9, "PW6B95-D3(BJ)": 64.6, "PBE0-D3(BJ)": 50.5, "r²SCAN-D4": 51.6, "range": "20.4 kJ/mol, 34% of their mean size", "signs": "agree"}, "of_which_zero_point_kJ_mol": 0.7, "entropy_at_298_K_J_mol_K": -130.7, "parting": ["Ni–C 2.12 Å, order 0.47; summed over that group's 5 donor atoms, 1.27", "H–I 1.65 Å, order 0.84"], "forming": ["Ni–I 3.23 Å, order 0.18", "H–C 1.91 Å, order 0.11"], "charge_on_the_first_reactants_atoms_e": 0.0, "spin_on_them": 1.97, "structure_Å": "Ni 0.00 0.00 0.00; C -0.52 -2.67 -0.71; H 0.05 -3.23 -1.44; C -1.21 -1.46 -0.95; H -1.42 -1.03 -1.94; C -1.83 -1.05 0.29; H -2.58 -0.26 0.41; C -1.50 -2.03 1.26; H -1.81 -2.01 2.31; C -0.71 -3.03 0.65; H -0.33 -3.93 1.13; C 0.63 1.46 -1.52; H 0.78 1.20 -2.56; C -0.59 1.91 -0.93; H -1.53 2.05 -1.46; C -0.36 2.12 0.46; H -1.10 2.45 1.19; C 0.99 1.79 0.74; H 1.47 1.83 1.71; C 1.61 1.38 -0.49; H 2.64 1.06 -0.61; I 2.33 -1.49 1.66; H 0.95 -2.28 1.22"}], "lowest_complexes_found": [{"what": "the products' complex", "enthalpy_over_the_free_reactants_at_298_K_kJ_mol": {"ωB97M-V": -45.3, "PW6B95-D3(BJ)": -38.8, "PBE0-D3(BJ)": -49.6, "r²SCAN-D4": -41.2, "range": "10.8 kJ/mol, 25% of their mean size", "signs": "agree"}, "entropy_at_298_K_J_mol_K": -110.0, "parting": ["Ni–C 2.48 Å, order 0.23; summed over that group's 5 donor atoms, 0.43", "H–I 5.27 Å, order 0.00"], "forming": ["Ni–I 2.50 Å, order 0.96", "H–C 1.10 Å, order 0.91"], "charge_on_the_first_reactants_atoms_e": 0.27, "spin_on_them": 1.87}]}], "rates": {"°C": [100, 200, 300, 400], "log10_rate_constant_cm3_per_molecule_and_s": {"ωB97M-V": [-23.2, -21.0, -19.5, -18.4], "PW6B95-D3(BJ)": [-22.3, -20.3, -18.9, -18.0], "PBE0-D3(BJ)": [-20.4, -18.7, -17.7, -16.9], "r²SCAN-D4": [-20.5, -18.9, -17.7, -16.9], "range": [2.8, 2.3, 1.8, 1.5]}, "ωB97M-V_log10_chance_per_collision": [-13.6, -11.4, -10.0, -9.0], "ωB97M-V_limited_at_300_°C_by": "a saddle", "ωB97M-V_tunnelling_factor_at_the_highest_saddle": [1.0, 1.0, 1.0, 1.0]}, "run_times": ["search over shapes, conformers and spins, with the learned potential OrbMol-v2, 4 runs (2 to 21 atoms): 7 to 137 s each on 4 vCPUs (AMD EPYC, Intel Xeon).", "ωB97X-D3(BJ) relaxations and vibrations, and single points in four functionals, in PySCF, 2 runs (12 to 21 atoms): 1,442 to 5,911 s each on 8 vCPUs (AMD EPYC, Intel Xeon).", "ωB97X-D3(BJ) relaxations and vibrations, and single points in four functionals, in PySCF, 2 runs (2 to 11 atoms): 11 to 154 s each on 4 vCPUs (AMD EPYC).", "search for a reaction's path, with the learned potential OrbMol-v2, 2 runs (23 atoms): 660 to 1,145 s each on 16 vCPUs (AMD EPYC, Intel Xeon).", "ωB97X-D3(BJ) saddle search and vibrations, and single points in four functionals, in PySCF (23 atoms): 5,452 s on 8 vCPUs (AMD EPYC).", "ωB97X-D3(BJ) relaxation of a complex, its vibrations, and single points in four functionals, in PySCF (23 atoms): 7,227 s on 8 vCPUs (AMD EPYC)."]}